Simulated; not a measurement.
{"material": "P3₁21 GeO₂(10-10) on P4₂/mnm ZnF₂(101)", "family": "junctions of semiconductors and insulators", "design": {"substrate": "ZnF2", "film": "GeO2 P3_121", "fit": 1}, "method": "One abrupt interface between two stoichiometric slabs in vacuum, at 0 K, with the film strained to the substrate. Indices are on the axes of each space group's standard setting. Each crystal was relaxed beforehand in r²SCAN+rVV10 in VASP. The learned potential PET-MAD ranked its faces and endings, and with D3 chose the arrangement, and but for magnetic metals and some other magnets set the film's thinning and inner displacements and each slab's far face, which DFT holds as they are. r²SCAN+rVV10 in our DFT code (PAW, 480 eV, dipole correction) relaxed up to 6 Å on each side of the interface, and the same atoms of each slab alone, for up to three pairs of endings. The values are those of the pair with the highest work of separation less the cost of its two cuts, which is the potential's less what the bare slabs gain in DFT. Band edges are those of the unstrained bulk crystals in HSE06, plus any spin–orbit shift from r²SCAN in VASP, lined up by the atoms' potentials in each slab's middle, and followed to the interface along any field there.", "check_against_measurements": {"summary": "The valence offsets were compared with published measurements on 103 pairs, whatever face was measured, and the conduction offsets on 40, many of them derived from measured gaps. They were 0.91 and 0.93 eV off (root mean square). Half of the valence offsets were within 0.38 eV, but 19 missed by over 1 eV, and the worst by 3.9 eV. Sorted afterwards, those with a face that is said to be made neutral by a partly filled plane, or with a warning of a field, did no better than predicting no change, and those with a gap of over 6 eV were about 1.2 eV off. The work and the dipole are unchecked. About a fifth of the library was added after this comparison: most of its magnets, ordered alloys and semimetals, every crystal of over 24 atoms, and those with Pr, Nd or a noble gas.", "properties": {"valence offset": {"bar": "missed, with a mean error in a change of 0.92 eV, against a bar of 0.35 and 1.76 for predicting no change", "least_change_taken_as_resolved": "0.95 eV"}, "conduction offset": {"bar": "missed, with a mean error in a change of 0.70 eV, against a bar of 0.35 and 1.42 for predicting no change", "least_change_taken_as_resolved": "0.95 eV"}}}, "warnings": ["Nothing tests how far the two crystals would react in time, or whether this interface could be grown. Other faces, endings or oxygen contents can give very different values."], "caution": "Some of these results are doubtful; see the notes after them.", "substrate": {"formula": "ZnF2", "space_group": "P4_2/mnm", "lattice_lengths_A": [4.683, 4.683, 3.132], "face": "(101)", "cells_in_the_ending": 1, "outer_planes_before_relaxing": "F₂, Zn₂ at 0.8 Å, F₂ at 1.6 Å, F₂ at 2.6 Å", "on_the_relaxed_bare_face": "each element's outermost atom lies at a depth of 0.0 Å for F and 0.8 Å for Zn", "hse06_gap_eV": 6.15, "r2scan_rvv10_gap_without_spin_orbit_coupling_eV": 4.2, "spin_orbit_coupling_included": true, "bare_ionisation_energy_eV": 9.84, "bare_electron_affinity_eV": 3.69}, "film": {"formula": "GeO2", "space_group": "P3_121", "lattice_lengths_A": [4.927, 4.927, 5.651], "face": "(10-10)", "cells_in_the_ending": 1, "outer_planes_before_relaxing": "O, GeO at 0.5 Å, GeO at 1.2 Å, O at 1.6 Å", "on_the_relaxed_bare_face": "each element's outermost atom lies at a depth of 0.0 Å for O and 0.7 Å for Ge", "note": "The lattice lengths are the unstrained crystal's, and the bare levels the strained film's.", "hse06_gap_eV": 5.43, "r2scan_rvv10_gap_without_spin_orbit_coupling_eV": 4.14, "spin_orbit_coupling_included": true, "bare_ionisation_energy_eV": 10.25, "bare_electron_affinity_eV": 4.82}, "fit": "1 cell of GeO₂(10-10) on 1 of ZnF₂(101), with [1-210] along [010], in 26.4 Å² and 87 atoms; the film is strained by −0.3% and −5.0% in the plane and +2.3% along its normal", "values": {"valence_offset_eV": 0.04, "conduction_offset_eV": -0.68, "work_of_separation_J_per_m2": 2.29, "shortest_distance_across_A": 1.78, "interface_dipole_eV": 0.45, "alignment": "between types I and II, as the two valence edges are nearly level"}, "standard_errors": {}, "definitions": {"valence_offset_eV": "The film's valence edge less the substrate's.", "conduction_offset_eV": "The film's conduction edge less the substrate's.", "work_of_separation_J_per_m2": "The energy to part the interface into two relaxed slabs, with the film still strained.", "shortest_distance_across_A": "The shortest distance between an atom of the substrate and one of the film.", "interface_dipole_eV": "How far joining raises the film's levels against the substrate's, from where a common vacuum level puts them."}, "search": ["the learned potential PET-MAD, with D3's dispersion, relaxed 32 placings of 2 pairs of endings, and has a work of separation of 2.17 J/m² for this one", "ZnF₂ ends, before relaxing and in one cell of its face, in F₂, Zn₂ at 0.8 Å, F₂ at 1.6 Å, F₂ at 2.6 Å", "GeO₂ ends, before relaxing and in one cell of its face, in O, GeO at 0.5 Å, GeO at 1.2 Å, O at 1.6 Å", "GeO₂ is chiral, and the search may have laid it in either hand"], "other_endings": ["in the same DFT with GeO₂ ending in O, Ge at 0.4 Å, O at 0.7 Å, O at 1.7 Å, which ranks 0.43 J/m² behind: valence offset −1.04 eV, conduction offset −1.77 eV, dipole +0.34 eV and work of separation 1.85 J/m², with a bare ionisation energy of 11.23 eV for GeO₂ and Ge–F nearest across (its joined cell's furthest atom, of Zn, moved 0.81 Å; less sure, for states deep in a bare slab's gap)"], "bonding": "shortest distance across 1.78 Å (Ge–F, the film's atom first); contacts within 1.17 times their covalent radii and 0.7 Å of both atoms' shortest: Ge–F 3.8 per nm² at 1.78 Å, O–Zn 3.8 per nm² at 1.93 Å", "structure": {"cell_A": [[4.683, 0.0, 0.0], [0.0, 5.634, 0.0], [0.0, 0.0, 53.76]], "symbols": "F F Zn Zn F F F F Zn Zn F F F F Zn Zn F F F F Zn Zn F F F F Zn Zn F F F F Zn Zn F F F F Zn Zn F F O Ge O O O Ge Ge O O O Ge O O O Ge Ge O O O Ge O O O Ge Ge O O O Ge O O O Ge Ge O O O Ge O O O Ge Ge O O", "substrate_atoms": 42, "positions_from_the_learned_potential_A": [[1.4, 3.61, 6.88], [0.94, 0.8, 6.88], [0.14, 4.87, 7.67], [2.2, 2.05, 7.67], [3.27, 0.37, 8.34], [3.75, 3.18, 8.34], [1.42, 1.88, 9.51], [0.92, 4.7, 9.51], [4.65, 3.05, 10.21], [2.38, 0.24, 10.21], [3.26, 4.24, 11.0], [3.77, 1.42, 11.0], [1.42, 0.15, 12.03], [0.92, 2.97, 12.03], [0.0, 1.33, 12.82], [2.34, 4.15, 12.82], [3.26, 2.51, 13.61], [3.76, 5.33, 13.61], [1.42, 4.04, 14.64], [0.92, 1.23, 14.64], [0.0, 5.22, 15.42], [2.34, 2.41, 15.42], [3.26, 0.77, 16.21], [3.76, 3.59, 16.21], [1.42, 2.3, 17.24], [0.92, 5.12, 17.24], [0.0, 3.48, 18.03], [2.34, 0.67, 18.03], [3.26, 4.66, 18.82], [3.76, 1.84, 18.82], [1.42, 0.55, 19.83], [0.94, 3.37, 19.84], [4.64, 1.72, 20.6], [2.34, 4.58, 20.65], [3.31, 2.99, 21.41], [3.78, 0.09, 21.5], [1.41, 4.42, 22.5], [1.01, 1.63, 22.29], [0.14, 0.13, 23.36], [2.29, 2.77, 23.16], [3.46, 1.46, 23.89], [3.75, 4.1, 24.23], [1.88, 4.28, 46.88], [2.27, 5.24, 45.64], [1.51, 1.12, 45.24], [3.52, 4.95, 44.43], [3.97, 2.11, 43.79], [0.97, 1.69, 43.69], [3.33, 3.65, 43.26], [1.62, 3.25, 43.22], [1.24, 0.42, 42.52], [3.86, 4.18, 41.7], [0.16, 5.56, 41.24], [3.82, 1.27, 40.85], [1.17, 5.04, 39.92], [1.57, 2.23, 39.49], [3.24, 1.76, 39.29], [0.9, 3.7, 38.82], [3.91, 3.23, 38.62], [3.51, 0.42, 38.19], [1.47, 4.17, 37.25], [2.49, 5.54, 36.87], [1.47, 1.28, 36.49], [3.51, 5.04, 35.55], [3.91, 2.23, 35.12], [0.89, 1.76, 34.92], [3.24, 3.7, 34.45], [1.57, 3.23, 34.25], [1.17, 0.42, 33.82], [3.81, 4.17, 32.88], [0.15, 5.54, 32.5], [3.81, 1.28, 32.12], [1.17, 5.04, 31.18], [1.57, 2.23, 30.75], [3.24, 1.76, 30.55], [0.89, 3.7, 30.09], [3.9, 3.25, 29.92], [3.5, 0.43, 29.45], [1.45, 4.2, 28.52], [2.44, 5.6, 28.15], [1.51, 1.35, 27.7], [3.43, 5.07, 26.8], [4.02, 2.32, 26.56], [0.86, 1.59, 26.07], [3.19, 3.65, 25.87], [1.65, 3.05, 25.31], [1.02, 0.25, 25.07]], "relaxed_positions_A": [[1.4, 3.61, 6.88], [0.94, 0.8, 6.88], [0.14, 4.87, 7.67], [2.2, 2.05, 7.67], [3.27, 0.37, 8.34], [3.75, 3.18, 8.34], [1.42, 1.88, 9.51], [0.92, 4.7, 9.51], [4.65, 3.05, 10.21], [2.38, 0.24, 10.21], [3.26, 4.24, 11.0], [3.77, 1.42, 11.0], [1.42, 0.15, 12.03], [0.92, 2.97, 12.03], [0.0, 1.33, 12.82], [2.34, 4.15, 12.82], [3.26, 2.51, 13.61], [3.76, 5.33, 13.61], [1.42, 4.04, 14.64], [0.92, 1.23, 14.64], [0.0, 5.22, 15.42], [2.34, 2.41, 15.42], [3.26, 0.77, 16.21], [3.76, 3.59, 16.21], [1.42, 2.3, 17.24], [0.92, 5.12, 17.24], [0.0, 3.48, 18.03], [2.34, 0.67, 18.03], [3.26, 4.66, 18.82], [3.76, 1.84, 18.82], [1.42, 0.55, 19.83], [0.94, 3.37, 19.84], [4.64, 1.72, 20.6], [2.34, 4.58, 20.65], [3.31, 2.99, 21.41], [3.78, 0.09, 21.5], [1.41, 4.42, 22.5], [1.01, 1.63, 22.29], [0.14, 0.13, 23.36], [2.29, 2.77, 23.16], [3.46, 1.46, 23.89], [3.75, 4.1, 24.23], [1.88, 4.28, 46.88], [2.27, 5.24, 45.64], [1.51, 1.12, 45.24], [3.52, 4.95, 44.43], [3.97, 2.11, 43.79], [0.97, 1.69, 43.69], [3.33, 3.65, 43.26], [1.62, 3.25, 43.22], [1.24, 0.42, 42.52], [3.86, 4.18, 41.7], [0.16, 5.56, 41.24], [3.82, 1.27, 40.85], [1.17, 5.04, 39.92], [1.57, 2.23, 39.49], [3.24, 1.76, 39.29], [0.9, 3.7, 38.82], [3.91, 3.23, 38.62], [3.51, 0.42, 38.19], [1.47, 4.17, 37.25], [2.49, 5.54, 36.87], [1.47, 1.28, 36.49], [3.51, 5.04, 35.55], [3.91, 2.23, 35.12], [0.89, 1.76, 34.92], [3.24, 3.7, 34.45], [1.57, 3.23, 34.25], [1.17, 0.42, 33.82], [3.81, 4.17, 32.88], [0.15, 5.54, 32.5], [3.81, 1.28, 32.12], [1.17, 5.04, 31.18], [1.57, 2.23, 30.75], [3.24, 1.76, 30.55], [0.89, 3.7, 30.09], [3.9, 3.25, 29.92], [3.5, 0.43, 29.45], [1.45, 4.2, 28.52], [2.44, 5.6, 28.15], [1.51, 1.35, 27.7], [3.43, 5.07, 26.8], [4.02, 2.32, 26.56], [0.86, 1.59, 26.07], [3.19, 3.65, 25.87], [1.65, 3.05, 25.31], [1.02, 0.25, 25.07]], "largest_force_eV_per_A": 0.073}, "notes_on_the_results": {"warnings": ["Alone, the slab of GeO₂ has states deep in its gap, as a face that isn't fully reconstructed does. Its bare levels, the dipole and the work may therefore be far from a real surface's, and so may the line-up where the crystals hardly bond."]}, "run_times": ["structure search with the learned potential PET-MAD and D3 (87 atoms): 280 s on 16 vCPUs (AMD EPYC).", "r²SCAN+rVV10 potentials and edges of a bulk crystal in our DFT code, 2 runs (6 to 9 atoms): 4 to 5 s each on 16 vCPUs (AMD EPYC).", "HSE06 band edges of a bulk crystal in our DFT code, 2 runs (6 to 9 atoms): 7 to 9 s each on 16 vCPUs (AMD EPYC).", "r²SCAN+rVV10 relaxation of a slab in our DFT code, 5 runs (42 to 87 atoms): 27 to 326 s each on 16 vCPUs (AMD EPYC, Intel Xeon).", "r²SCAN+rVV10 single point of a slab in our DFT code, 5 runs (42 to 87 atoms): 16 to 58 s each on 16 vCPUs (AMD EPYC)."]}